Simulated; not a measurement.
{"formula": "Fr3GaF6", "space_group": "Fm-3m", "property": "orbital make-up of the electronic states", "method": {"name": "r²SCAN, with Löwdin's projections of the states", "program": "our DFT code", "known_error": "In our tests on 61 crystals, our DFT code and VASP agreed within 0.05 eV on a centre and 1 point on a share nine times in ten, but another choice of orbitals often changes a share by 10 to 60% of itself, and typically moves a centre by 0.1 eV, or by 0.3 for an early metal's d and 0.7 for a metal's p."}, "notes": ["Our DFT code projects the states on free atoms' orbitals, made orthogonal by Löwdin's method, and our own script averages over energy, so counts and shares are approximate.", "A shell's centre is the mean energy of the middle 80% of its filled states, over all its element's atoms, and its marks are the means around their 10% and 90% points. Its count includes its share of the bonds, so a formally empty shell has one too.", "What a shell has below the lowest energy that is counted, as in the 2s bands of N, O and F, is left out, so its count can be short.", "Energies are from the valence-band top, and states are counted down to −12 eV, or −17 for Ga 4s. A shell may have gaps between its marks, so its centre is a mean and needn't be a level. Weight in a distant band can pull a mark far out, and the centre too.", "The shares of the highest filled and the lowest empty state are means over any states that are degenerate with them. Those within 0.3 eV can differ, since a flatter band nearby can outweigh that state.", "The values leave out spin–orbit coupling.", "The remaining notes are on the crystal's structure and ground state.", "Nearly all the compounds of Fr from which the hull is built are copies of like elements' compounds, so a missing competing phase is likelier than usual.", "The gap of a halide in r²SCAN is typically 25 to 35% too narrow, by our tests.", "With spin–orbit coupling a gap in r²SCAN is usually too narrow, so it needn't be nearer the real one than the gap without."], "caution": "Some of these results are doubtful; see the notes after them.", "values": {"filled_shells": {"Ga 4s": {"electrons_per_atom": 0.4, "centre_eV": -4.33, "lower_mark_eV": -4.9, "upper_mark_eV": -3.0}, "Ga 4p": {"electrons_per_atom": 0.6, "centre_eV": -2.43, "lower_mark_eV": -4.0, "upper_mark_eV": -1.6}, "F 2p": {"electrons_per_atom": 5.7, "centre_eV": -0.96, "lower_mark_eV": -3.2, "upper_mark_eV": -0.2}}, "shares_within_0.3_eV_of_the_valence_band_top_percent": {"F 2p": 94, "the rest": 6}, "shares_within_0.3_eV_of_the_conduction_band_bottom_percent": {"Ga 4s": 3, "F 2p": 2, "the rest": 94}, "shares_of_the_highest_filled_state_percent": {"F 2p": 86, "the rest": 14}, "shares_of_the_lowest_empty_state_percent": {"Ga 4s": 3, "F 2p": 1, "the rest": 95}}, "structure": {"cell": {"a": 9.564}, "sites": [["Fr", "4a", 0, 0, 0], ["Fr", "8c", 0.25, 0.25, 0.25], ["Ga", "4b", 0.5, 0.5, 0.5], ["F", "24e", 0.301, 0, 0]], "relaxed_in": "r²SCAN", "starting_structure": "a guess, made by putting other elements into another crystal's structure, with its cell estimated from like compounds, by learned potentials and a fit to DFT's volumes"}, "ground_state": {"method": "r²SCAN", "program": "our DFT code", "energy_above_hull_meV_per_atom": 0, "magnetic_order": "none"}, "notes_on_the_results": {"notes": ["The rest of the states lies in shells that aren't named, such as most elements' outer s, or in no orbital, as between the atoms. At the conduction-band bottom it is so large that the named shells are a poor description. Most metals' empty p shells aren't projected on, so their neighbours' counts and shares take in part of that weight."]}, "run_times": {"this_property": ["Our DFT code, r²SCAN single point with density of states (10 atoms, 5×5×5 k-mesh, 10×10×10 k-mesh for the density of states): 10 s on 16 vCPUs (Intel Xeon)."]}}